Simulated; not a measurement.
{"formula": "Ba3Pt8Cu", "space_group": "R3m", "property": "Bader charges", "method": {"name": "r²SCAN, with Bader's analysis of the density", "program": "our DFT code", "known_error": "In our tests on over 100 crystals, our DFT code's and VASP's mean charges of an element differed by 0.01 e in the median, and by about 0.3 e at most, in perchlorates, where our DFT code's match a calculation with all the electrons."}, "notes": ["Sites are numbered by element in the order of the structure's list, and are given only where an element's atoms differ by 0.05 e or more.", "A Bader charge is not an oxidation state: in a salt it's usually smaller, and in an alloy it also counts how the atoms share the space.", "Our own script averages the atoms' charges, and gives any maximum of the density on a bond between two like atoms of a non-metal or metalloid to those atoms.", "Electrons between the atoms, as in an electride, count as an atom's unless the density has a maximum there.", "The values leave out spin–orbit coupling."], "caution": "The crystal's structure or ground state is in some doubt; see the notes after the results.", "values": {"mean_charges_e": {"Ba": 1.26, "Pt": -0.51, "Cu": 0.3}, "charges_of_unlike_sites_e": {"Pt1": -0.4, "Pt2": -0.61, "Pt3": -0.53, "Pt4": -0.5}, "mean_basin_volumes_Å3": {"Ba": 21.3, "Pt": 20.5, "Cu": 15.4}}, "structure": {"cell": {"a": 5.572, "c": 27.127}, "sites": [["Ba", "3a", 0, 0, 0], ["Ba", "3a", 0, 0, 0.1283], ["Ba", "3a", 0, 0, 0.5126], ["Pt", "3a", 0, 0, 0.3151], ["Pt", "3a", 0, 0, 0.8161], ["Pt", "9b", 0.1668, 0.8332, 0.3972], ["Pt", "9b", 0.1663, 0.8337, 0.9016], ["Cu", "3a", 0, 0, 0.6524]], "relaxed_in": "r²SCAN", "starting_structure": "a guess, made by putting other elements into a known structure and scaling its cell"}, "ground_state": {"method": "r²SCAN", "program": "our DFT code", "energy_above_hull_meV_per_atom": 105, "magnetic_order": "none"}, "notes_on_the_results": {"notes": ["The remaining notes are on the crystal's structure and ground state.", "The crystal's relaxation moved far from the starting structure."]}, "run_times": {"this_property": ["Our DFT code, r²SCAN single point with Bader charges (12 atoms, 392 k-points): 1.9 min on 4 vCPUs (Intel Xeon)."]}}